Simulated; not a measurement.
{"material": "P6₃/mmc AgCoO₂(0001) on R-3 CaPtF₆(01-12)", "family": "junctions of semiconductors and insulators", "design": {"substrate": "CaPtF6", "film": "AgCoO2", "fit": 1}, "method": "One abrupt interface between two stoichiometric slabs in vacuum, at 0 K, with the film strained to the substrate. Indices are on the axes of each space group's standard setting. Each crystal was relaxed beforehand in r²SCAN+rVV10 in VASP. The learned potential PET-MAD ranked its faces and endings, and with D3 chose the arrangement, and but for magnetic metals and some other magnets set the film's thinning and inner displacements and each slab's far face, which DFT holds as they are. r²SCAN+rVV10 in our DFT code (PAW, 480 eV, dipole correction) relaxed up to 6 Å on each side of the interface, and the same atoms of each slab alone, for up to three pairs of endings. The values are those of the pair with the highest work of separation less the cost of its two cuts, which is the potential's less what the bare slabs gain in DFT. Band edges are those of the unstrained bulk crystals in HSE06, plus any spin–orbit shift from r²SCAN in VASP, lined up by the atoms' potentials in each slab's middle, and followed to the interface along any field there.", "check_against_measurements": {"summary": "The valence offsets were compared with published measurements on 103 pairs, whatever face was measured, and the conduction offsets on 40, many of them derived from measured gaps. They were 0.91 and 0.93 eV off (root mean square). Half of the valence offsets were within 0.38 eV, but 19 missed by over 1 eV, and the worst by 3.9 eV. Sorted afterwards, those with a face that is said to be made neutral by a partly filled plane, or with a warning of a field, did no better than predicting no change, and those with a gap of over 6 eV were about 1.2 eV off. The work and the dipole are unchecked. About a fifth of the library was added after this comparison: most of its magnets, ordered alloys and semimetals, every crystal of over 24 atoms, and those with Pr, Nd or a noble gas.", "properties": {"valence offset": {"bar": "missed, with a mean error in a change of 0.92 eV, against a bar of 0.35 and 1.76 for predicting no change", "least_change_taken_as_resolved": "0.95 eV"}, "conduction offset": {"bar": "missed, with a mean error in a change of 0.70 eV, against a bar of 0.35 and 1.42 for predicting no change", "least_change_taken_as_resolved": "0.95 eV"}}}, "known_limit": "Our DFT code often warns that a k-mesh, which is shifted off Γ, lacks the crystal's symmetry. For 107 bulk crystals with that warning, the HSE06 gaps were within 0.1 eV of VASP's. Its effect on the slabs is untested.", "warnings": ["Nothing tests how far the two crystals would react in time, or whether this interface could be grown. Other faces, endings or oxygen contents can give very different values."], "caution": "Some of these results are doubtful; see the notes after them.", "substrate": {"formula": "CaPtF6", "space_group": "R-3", "lattice_lengths_A": [5.068, 5.068, 14.946], "face": "(01-12)", "cells_in_the_ending": 1, "outer_planes_before_relaxing": "F, F₂ at 1.1 Å, CaPt at 1.7 Å, F₂ at 2.4 Å", "on_the_relaxed_bare_face": "each element's outermost atom lies at a depth of 0.0 Å for F, 1.7 Å for Pt and 1.7 Å for Ca", "hse06_gap_eV": 4.65, "r2scan_rvv10_gap_without_spin_orbit_coupling_eV": 3.16, "spin_orbit_coupling_included": true, "bare_ionisation_energy_eV": 9.43, "bare_electron_affinity_eV": 4.78}, "film": {"formula": "AgCoO2", "space_group": "P6_3/mmc", "lattice_lengths_A": [2.853, 2.853, 12.242], "face": "(0001)", "cells_in_the_ending": 2, "outer_planes_before_relaxing": "Ag, O₂ at 2.1 Å", "on_the_relaxed_bare_face": "each element's outermost atom lies at a depth of 0.0 Å for Ag, 1.7 Å for O and 2.6 Å for Co", "note": "The lattice lengths are the unstrained crystal's, and the bare levels the strained film's.", "hse06_gap_eV": 2.8, "r2scan_rvv10_gap_without_spin_orbit_coupling_eV": 1.12, "spin_orbit_coupling_included": true, "bare_ionisation_energy_eV": 5.15, "bare_electron_affinity_eV": 2.35}, "fit": "4 cells of AgCoO₂(0001) on 1 of CaPtF₆(01-12), with [1-100] along [2-1-10], in 29.3 Å² and 104 atoms; the film is strained by +2.5% and +1.3% in the plane and −0.5% along its normal", "values": {"valence_offset_eV": 2.36, "conduction_offset_eV": 0.5, "work_of_separation_J_per_m2": 0.68, "shortest_distance_across_A": 2.43, "interface_dipole_eV": -1.93, "alignment": "staggered (type II), with the lower conduction edge in CaPtF₆ and the higher valence edge in AgCoO₂"}, "standard_errors": {}, "definitions": {"valence_offset_eV": "The film's valence edge less the substrate's.", "conduction_offset_eV": "The film's conduction edge less the substrate's.", "work_of_separation_J_per_m2": "The energy to part the interface into two relaxed slabs, with the film still strained.", "shortest_distance_across_A": "The shortest distance between an atom of the substrate and one of the film.", "interface_dipole_eV": "How far joining raises the film's levels against the substrate's, from where a common vacuum level puts them."}, "search": ["the learned potential PET-MAD, with D3's dispersion, relaxed 32 placings, and has a work of separation of 1.26 J/m² for this one", "CaPtF₆ ends, before relaxing and in one cell of its face, in F, F₂ at 1.1 Å, CaPt at 1.7 Å, F₂ at 2.4 Å", "AgCoO₂(0001) is made neutral by a partly filled outer plane, and ends, before relaxing and in 2 cells of its face, in Ag, O₂ at 2.1 Å"], "other_endings": [], "bonding": "shortest distance across 2.43 Å (Ag–F, the film's atom first); contacts within 1.17 times their covalent radii and 0.7 Å of both atoms' shortest: none", "structure": {"cell_A": [[5.068, 0.0, 0.0], [0.0, 5.777, 0.0], [0.0, 0.0, 57.6]], "symbols": "F F F Ca Pt F F F F F F Ca Pt F F F F F F Ca Pt F F F F F F Ca Pt F F F F F F Ca Pt F F F Ag O O Co Co O O Ag Ag O O Co Co O O Ag Ag O O Co Co O O Ag Ag O O Co Co O O Ag Ag O O Co Co O O Ag Ag O O Co Co O O Ag Ag O O Co Co O O Ag Ag O O Co Co O O Ag", "substrate_atoms": 40, "positions_from_the_learned_potential_A": [[3.46, 0.22, 7.21], [1.07, 0.81, 8.28], [1.88, 3.91, 8.23], [0.14, 2.68, 9.0], [2.62, 5.6, 8.88], [3.35, 1.51, 9.52], [4.18, 4.61, 9.46], [1.78, 5.18, 10.62], [0.89, 2.33, 11.04], [3.52, 2.97, 12.07], [4.36, 0.3, 12.11], [2.53, 4.89, 12.74], [0.0, 2.0, 12.74], [0.71, 3.7, 13.36], [1.56, 1.04, 13.4], [4.21, 1.67, 14.45], [3.39, 4.55, 14.8], [0.97, 5.18, 15.86], [1.83, 2.52, 15.9], [0.0, 1.33, 16.52], [2.53, 4.22, 16.52], [3.24, 0.15, 17.14], [4.1, 3.27, 17.18], [1.68, 3.89, 18.24], [0.86, 1.0, 18.59], [3.5, 1.62, 19.65], [4.36, 4.74, 19.69], [2.54, 3.54, 20.24], [5.05, 0.67, 20.3], [0.75, 2.34, 20.99], [1.44, 5.4, 21.18], [4.08, 0.35, 21.97], [3.54, 3.29, 22.45], [1.58, 3.74, 24.22], [2.34, 1.02, 23.86], [0.53, 5.52, 23.42], [3.22, 2.71, 24.3], [4.08, 4.41, 24.84], [4.86, 1.63, 24.52], [2.88, 2.2, 26.14], [0.7, 1.39, 50.39], [2.21, 1.37, 48.69], [4.8, 5.71, 48.73], [1.39, 5.71, 47.75], [3.92, 1.37, 47.81], [0.52, 1.37, 46.85], [3.09, 5.71, 46.87], [0.54, 1.37, 44.76], [3.07, 5.71, 44.76], [0.53, 1.37, 42.66], [3.07, 5.71, 42.66], [1.38, 5.71, 41.71], [3.92, 1.37, 41.71], [2.23, 1.37, 40.77], [4.76, 5.71, 40.77], [2.23, 1.38, 38.67], [4.76, 5.71, 38.67], [2.23, 1.37, 36.57], [4.77, 5.71, 36.57], [1.38, 5.71, 35.62], [3.92, 1.37, 35.62], [0.54, 1.37, 34.68], [3.07, 5.71, 34.68], [0.54, 1.37, 32.58], [3.07, 5.71, 32.58], [0.53, 1.38, 30.51], [3.06, 5.7, 30.51], [1.38, 5.7, 29.58], [3.91, 1.38, 29.57], [2.21, 1.34, 28.64], [4.76, 5.74, 28.62], [3.04, 5.51, 26.84], [0.7, 4.27, 50.39], [2.21, 4.26, 48.69], [4.8, 2.82, 48.73], [1.39, 2.82, 47.75], [3.92, 4.26, 47.81], [0.52, 4.26, 46.85], [3.09, 2.82, 46.87], [0.54, 4.26, 44.76], [3.07, 2.82, 44.76], [0.53, 4.26, 42.66], [3.07, 2.82, 42.66], [1.38, 2.82, 41.71], [3.92, 4.26, 41.71], [2.23, 4.26, 40.77], [4.76, 2.82, 40.77], [2.23, 4.26, 38.67], [4.76, 2.82, 38.67], [2.23, 4.26, 36.57], [4.77, 2.82, 36.57], [1.38, 2.82, 35.62], [3.92, 4.26, 35.62], [0.54, 4.26, 34.68], [3.07, 2.82, 34.68], [0.54, 4.26, 32.58], [3.07, 2.82, 32.58], [0.53, 4.26, 30.5], [3.06, 2.83, 30.5], [1.37, 2.82, 29.56], [3.91, 4.26, 29.55], [2.23, 4.29, 28.63], [4.77, 2.8, 28.64], [0.52, 1.57, 26.86]], "relaxed_positions_A": [[3.46, 0.22, 7.21], [1.07, 0.81, 8.28], [1.88, 3.91, 8.23], [0.14, 2.68, 9.0], [2.62, 5.6, 8.88], [3.35, 1.51, 9.52], [4.18, 4.61, 9.46], [1.78, 5.18, 10.62], [0.89, 2.33, 11.04], [3.52, 2.97, 12.07], [4.36, 0.3, 12.11], [2.53, 4.89, 12.74], [0.0, 2.0, 12.74], [0.71, 3.7, 13.36], [1.56, 1.04, 13.4], [4.21, 1.67, 14.45], [3.39, 4.55, 14.8], [0.97, 5.18, 15.86], [1.83, 2.52, 15.9], [0.0, 1.33, 16.52], [2.53, 4.22, 16.52], [3.24, 0.15, 17.14], [4.1, 3.27, 17.18], [1.68, 3.89, 18.24], [0.86, 1.0, 18.59], [3.5, 1.62, 19.65], [4.36, 4.74, 19.69], [2.58, 3.53, 20.33], [5.08, 0.65, 20.32], [0.8, 2.32, 21.01], [1.47, 5.32, 21.26], [4.13, 0.34, 21.99], [3.59, 3.26, 22.41], [1.56, 3.72, 24.11], [2.38, 0.99, 23.84], [0.55, 5.55, 23.5], [3.23, 2.72, 24.28], [4.06, 4.46, 24.82], [4.89, 1.66, 24.54], [2.85, 2.26, 26.11], [0.69, 1.39, 50.37], [2.2, 1.38, 48.68], [4.79, 5.71, 48.72], [1.38, 5.71, 47.74], [3.91, 1.38, 47.79], [0.51, 1.37, 46.83], [3.08, 5.71, 46.85], [0.53, 1.37, 44.74], [3.06, 5.71, 44.74], [0.53, 1.37, 42.64], [3.06, 5.71, 42.64], [1.37, 5.71, 41.7], [3.91, 1.38, 41.7], [2.22, 1.38, 40.75], [4.75, 5.71, 40.75], [2.22, 1.38, 38.65], [4.75, 5.71, 38.65], [2.22, 1.37, 36.55], [4.76, 5.71, 36.55], [1.37, 5.71, 35.61], [3.91, 1.37, 35.61], [0.53, 1.37, 34.66], [3.06, 5.71, 34.66], [0.53, 1.37, 32.56], [3.06, 5.71, 32.56], [0.52, 1.38, 30.47], [3.06, 5.7, 30.47], [1.37, 5.7, 29.55], [3.91, 1.38, 29.54], [2.21, 1.35, 28.61], [4.75, 5.73, 28.59], [3.03, 5.53, 26.84], [0.69, 4.28, 50.37], [2.2, 4.26, 48.68], [4.79, 2.82, 48.72], [1.38, 2.82, 47.74], [3.91, 4.26, 47.79], [0.51, 4.26, 46.83], [3.08, 2.82, 46.85], [0.53, 4.26, 44.74], [3.06, 2.82, 44.74], [0.53, 4.26, 42.64], [3.06, 2.82, 42.64], [1.37, 2.82, 41.7], [3.91, 4.26, 41.7], [2.22, 4.26, 40.75], [4.75, 2.82, 40.75], [2.22, 4.27, 38.65], [4.75, 2.82, 38.65], [2.22, 4.26, 36.55], [4.76, 2.82, 36.55], [1.37, 2.82, 35.61], [3.91, 4.26, 35.61], [0.53, 4.26, 34.66], [3.06, 2.82, 34.66], [0.53, 4.26, 32.56], [3.06, 2.82, 32.56], [0.52, 4.26, 30.47], [3.06, 2.82, 30.47], [1.37, 2.83, 29.52], [3.91, 4.25, 29.52], [2.22, 4.29, 28.6], [4.76, 2.8, 28.61], [0.52, 1.49, 26.87]], "largest_force_eV_per_A": 0.05}, "notes_on_the_results": {"warnings": ["Alone, the slab of AgCoO₂ has states deep in its gap, as a face that isn't fully reconstructed does. Its bare levels, the dipole and the work may therefore be far from a real surface's, and so may the line-up where the crystals hardly bond.", "The joined cell has next to no gap in r²SCAN, so the offsets depend on how the states there are filled.", "The joined cell has rearranged, moving an atom of F in CaPtF₆ by 1.2 Å and an atom of Ag in AgCoO₂ by 1.8 Å, and another search could end elsewhere.", "Alone, the slab of AgCoO₂ has rearranged, moving an atom of Ag by 1.6 Å. Its bare levels are that slab's, and the work is measured against it."]}, "run_times": ["structure search with the learned potential PET-MAD and D3 (104 atoms): 197 s on 16 vCPUs (AMD EPYC).", "r²SCAN+rVV10 potentials and edges of a bulk crystal in our DFT code, 2 runs (8 atoms): 4 to 10 s each on 16 vCPUs (AMD EPYC, Intel Xeon).", "HSE06 band edges of a bulk crystal in our DFT code, 2 runs (8 atoms): 7 to 9 s each on 16 vCPUs (AMD EPYC).", "r²SCAN+rVV10 relaxation of a slab in our DFT code, 3 runs (40 to 104 atoms): 49 to 624 s each on 16 vCPUs (AMD EPYC, Intel Xeon).", "r²SCAN+rVV10 single point of a slab in our DFT code, 3 runs (40 to 104 atoms): 14 to 194 s each on 16 vCPUs (AMD EPYC, Intel Xeon)."]}